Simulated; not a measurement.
{"reaction": "Nb(N(CH3)2)5 + CH3OH → Nb(N(CH3)2)4(CH3O) + HN(CH3)2", "what": "Protolysis in the gas: the CH3O of CH3OH takes the place of N(CH3)2 on Nb, and that leaves with its H.", "about": "One reaction of two uncharged molecules in the gas. The first is a precursor for atomic layer or chemical vapour deposition, a fragment of one or the product of its earlier exchanges, and the other a co-reactant, etchant, by-product or radical that it may meet. Such reactions run where doses overlap, and are only analogues of those on a surface. The reaction was listed by rule, so the same pair may react faster in another way, and its molecules may never have been made. Each is taken as a monomer, though some, such as BH3 and many of Al's, dimerise. Formulas show which atoms are joined, and no multiple bonds.", "method": {"program": "PySCF 2.15.1, in Gaussian basis sets with density fitting. Elements beyond Kr have scalar-relativistic core potentials, and lighter ones no relativity.", "search": "The learned potential OrbMol-v2 searched each molecule's shapes, conformers and spins. It sought the path from random guesses with the bonds half made, and by drawing the free molecules together, and followed each saddle down on both sides. Isomers of one complex are taken to interconvert freely.", "structures": "The lowest few forms of each molecule and the lowest path's saddles were relaxed in ωB97X-D3(BJ), in def2-TZVP with def2-SVP on C and H. So were that path's intermediates, and the reactants' complex and the deepest one where the potential binds them by over 34 kJ/mol, in one whole spin. That functional also gave the harmonic vibrations (by finite differences), the dipoles, the Mayer bond orders and the Hirshfeld charges, whose free atoms are spherical, spin-restricted Hartree–Fock ones.", "energies": "Single points on those structures in def2-TZVPD, with no counterpoise correction. ωB97M-V is the main method, and each molecule has the spin that is lowest in it. Open shells are unrestricted, and so is a singlet saddle, pair's complex or molecule with a partly filled d shell, where ωB97X-D3(BJ) finds that lower. Those states were tested for stability only in that functional, from which the others start. The d⁰ molecules of Cr, Ru and Os were tested too, unless a doubt says otherwise, but are taken as open shells only where all four functionals prefer that by 8 kJ/mol or more, since exact exchange favours it. Other singlet molecules are restricted and untested. r²SCAN has no exact exchange, and usually puts barriers too low. Spin–orbit coupling is left out, but for the levels of free O, OH and halogen atoms, which are from separate first-order PBE0 runs in our DFT code.", "thermal_terms": "Ideal gases at 1 bar, of rigid rotors with unscaled harmonic vibrations, each in one conformer. The entropy of modes under about 100 cm⁻¹ is damped by Grimme's formula. All the methods share these terms.", "rates": "Transition-state theory from the free reactants over each saddle, with Eckart's tunnelling. That is in series with their meeting, as hard spheres 5 Å across, and with the products' parting, by detailed balance with such a meeting (or for a single product, with its falling apart at kT/h). They're forward rates, in the limit of high pressure, with any complex in a steady state. An error of 10 kJ/mol changes one eightfold at 300 °C. The shared entropies' error can be tenfold too, and isn't in the spread."}, "known_errors": ["Against measurements on small molecules, ωB97M-V missed three of our five marks. Its reaction enthalpies are off by 7 kJ/mol on average (8%) in 27 cases with no transition metal, which passed, and by 20 (24%) in 14 with one, which missed. Its 16 rates of abstraction are off threefold on average, which passed. Its 12 other rates are off twentyfold, and their changes between like cases by 106%, which missed. The worst are its only two of transition metals: Ti(NMe2)4 with NH3 is ten million times too slow, for no known reason, and Fe(CO)4 with H2, which changes spin, 20,000 times too fast. Its 20 activation energies are off by 7 kJ/mol (42%), which missed. In that order CCSD(T), which lacks that Ti case, is off by 6%, 16%, elevenfold, eightfold and 21%. Four more cases have no calculated rate. Nearly all the rates are of silanes and germanes, and none is of Mo, W, Ru, Rh or Ir, nor of an exchange between centres, a silylation, an addition to an oxo or a transfer of O.", "In 47 random cases with a rate, most of them small, a separate search from other random starts gave one over ten times higher in 1 (2%), by 300,000 times, and over ten times lower in 2.", "DFT refines only the potential's lowest saddle for a stage, unless that fails. "], "molecules": {"Nb(N(CH3)2)5": {"spin": "singlet", "reacting_bonds": ["Nb–N 2.03 Å, order 0.93"], "charges_e": ["Nb +0.85"], "dipole_D": 0.55, "symmetry_number": 2}, "CH3OH": {"spin": "singlet", "reacting_bonds": ["H–O 0.96 Å, order 0.98"], "dipole_D": 1.78, "symmetry_number": 1}, "Nb(N(CH3)2)4(CH3O)": {"spin": "singlet", "reacting_bonds": ["Nb–O 1.97 Å, order 0.94"], "charges_e": ["Nb +0.88"], "dipole_D": 1.53, "symmetry_number": 1}, "HN(CH3)2": {"spin": "singlet", "reacting_bonds": ["H–N 1.01 Å, order 0.98"], "dipole_D": 1.07, "symmetry_number": 1}}, "reaction_enthalpy_at_298_K_kJ_mol": {"ωB97M-V": -56.7, "PW6B95-D3(BJ)": -49.9, "PBE0-D3(BJ)": -53.2, "r²SCAN-D4": -57.7, "range": "7.8 kJ/mol, 14% of their mean size", "signs": "agree"}, "of_which_zero_point_kJ_mol": 1.3, "reaction_entropy_at_298_K_J_mol_K": 32.4, "ωB97M-V_reaction_free_energy_at_1_bar_kJ_mol": {"100 °C": -68.2, "200 °C": -70.5, "300 °C": -72.5, "400 °C": -74.4}, "paths": [{"whole_spin": "singlet", "tries": 224, "path": "The lowest found. A lower one may exist.", "stages": [{"saddle_between": "the reactants' complex and the products' complex, by descents on the potential, whose saddle is like this one", "imaginary_mode_cm-1": "653i", "enthalpy_over_the_free_reactants_at_298_K_kJ_mol": {"ωB97M-V": -13.8, "PW6B95-D3(BJ)": -11.1, "PBE0-D3(BJ)": -8.4, "r²SCAN-D4": -18.9, "range": "10.5 kJ/mol, 80% of their mean size", "signs": "agree"}, "of_which_zero_point_kJ_mol": 2.4, "entropy_at_298_K_J_mol_K": -194.4, "parting": ["Nb–N 2.24 Å, order 0.56", "H–O 1.12 Å, order 0.62"], "forming": ["Nb–O 2.32 Å, order 0.43", "H–N 1.40 Å, order 0.30"], "charge_on_the_first_reactants_atoms_e": 0.03, "structure_Å": "Nb 0.00 0.00 0.00; C -0.70 -2.89 -1.17; H -1.48 -2.90 -0.39; H 0.04 -3.68 -0.91; H -1.16 -3.19 -2.13; N -0.06 -1.60 -1.26; C 0.93 -1.61 -2.33; H 1.44 -0.64 -2.41; H 1.70 -2.38 -2.16; H 0.46 -1.83 -3.31; C 2.94 0.60 0.68; H 3.41 0.49 1.68; H 3.75 0.51 -0.07; H 2.52 1.62 0.61; N 1.91 -0.40 0.45; C 2.43 -1.74 0.66; H 3.30 -1.93 0.00; H 2.79 -1.87 1.70; H 1.66 -2.48 0.46; C -3.06 -0.66 -0.81; H -2.52 -1.19 -1.60; H -3.46 0.28 -1.25; H -3.93 -1.28 -0.51; N -2.19 -0.38 0.32; C -2.96 0.34 1.34; H -3.85 -0.24 1.64; H -2.34 0.51 2.23; H -3.32 1.32 0.97; C -0.74 1.18 -2.70; H -1.54 1.93 -2.81; H -1.20 0.18 -2.75; H -0.06 1.28 -3.57; N -0.02 1.35 -1.45; C 0.68 2.62 -1.44; H 1.19 2.78 -0.48; H 1.44 2.66 -2.25; H -0.01 3.47 -1.61; C 0.66 1.39 2.72; H -0.06 1.39 3.56; H 1.32 2.27 2.86; H 1.28 0.48 2.80; N -0.01 1.44 1.44; C -0.82 2.64 1.35; H -1.54 2.71 2.19; H -0.18 3.55 1.41; H -1.38 2.67 0.41; C -0.43 -1.77 2.92; H 0.63 -1.80 3.20; H -0.91 -0.93 3.45; H -0.90 -2.71 3.27; O -0.54 -1.66 1.52; H -1.53 -1.34 1.09"}], "lowest_complexes_found": [{"what": "the products' complex", "enthalpy_over_the_free_reactants_at_298_K_kJ_mol": {"ωB97M-V": -107.4, "PW6B95-D3(BJ)": -99.7, "PBE0-D3(BJ)": -93.9, "r²SCAN-D4": -103.0, "range": "13.5 kJ/mol, 13% of their mean size", "signs": "agree"}, "entropy_at_298_K_J_mol_K": -178.3, "parting": ["Nb–N 2.48 Å, order 0.31", "H–O 2.13 Å, order 0.00"], "forming": ["Nb–O 1.99 Å, order 0.83", "H–N 1.02 Å, order 0.93"], "charge_on_the_first_reactants_atoms_e": 0.12}]}], "rates": {"°C": [100, 200, 300, 400], "log10_rate_constant_cm3_per_molecule_and_s": {"ωB97M-V": [-14.6, -14.8, -14.9, -14.9], "PW6B95-D3(BJ)": [-15.0, -15.1, -15.1, -15.1], "PBE0-D3(BJ)": [-15.4, -15.4, -15.4, -15.3], "r²SCAN-D4": [-13.9, -14.2, -14.4, -14.5], "range": [1.5, 1.2, 1.0, 0.8]}, "ωB97M-V_log10_chance_per_collision": [-5.2, -5.4, -5.6, -5.6], "ωB97M-V_limited_at_300_°C_by": "a saddle", "ωB97M-V_tunnelling_factor_at_the_highest_saddle": [1.0, 1.0, 1.0, 1.0]}, "doubts": ["Some of these results are doubtful; see the notes after them."], "notes_on_the_results": {"doubts": ["Its highest saddle lies below the free reactants in electronic energy, where transition-state theory overstates the rate. No barrier was sought on the way into the complex before it."]}, "run_times": ["search over shapes, conformers and spins, with the learned potential OrbMol-v2, 2 runs (42 to 46 atoms): 304 to 310 s each on 16 vCPUs (AMD EPYC).", "ωB97X-D3(BJ) relaxations and vibrations, and single points in four functionals, in PySCF, 2 runs (42 to 46 atoms): 6,628 to 7,965 s each on 32 vCPUs (AMD EPYC, Intel Xeon).", "search over shapes, conformers and spins, with the learned potential OrbMol-v2, 2 runs (6 to 10 atoms): 12 to 25 s each on 4 vCPUs (AMD EPYC).", "ωB97X-D3(BJ) relaxations and vibrations, and single points in four functionals, in PySCF, 2 runs (6 to 10 atoms): 31 to 95 s each on 4 vCPUs (AMD EPYC).", "search for a reaction's path, with the learned potential OrbMol-v2 (52 atoms): 7,049 s on 16 vCPUs (AMD EPYC).", "ωB97X-D3(BJ) saddle search and vibrations, and single points in four functionals, in PySCF (52 atoms): 20,367 s on 32 vCPUs (Intel Xeon).", "ωB97X-D3(BJ) relaxation of a complex, its vibrations, and single points in four functionals, in PySCF (52 atoms): 29,855 s on 32 vCPUs (Intel Xeon).", "search for a reaction's path, with the learned potential OrbMol-v2 (52 atoms): 3,742 s on 32 vCPUs (AMD EPYC)."]}